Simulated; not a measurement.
{"series": "Single impacts of Xe on fluorinated monoclinic HfO₂(-111), with 18.3 F per nm², along the normal, aimed at a point 0.1 Å from the highest Hf atom", "what_changes": "the impact's energy", "about": "These values are gathered from the members' own records, and the series may have further members that aren't given here. A pair of members is compared in the methods that have both. The methods disagree on it if two put it in opposite orders, each by more than any stated margin, and it's otherwise too close to tell if one is within that margin. Signs are counted likewise. A percentage is null where the mean size is within the margin. Agreement between methods doesn't show that they're right.", "quantities": [{"quantity": "the share of its energy that the projectile takes away, in %", "methods_and_checks": ["Each value is from one trajectory of a neutral atom into a slab at rest, by Born–Oppenheimer dynamics in VASP in the functional that is named. It hasn't been checked against measurements. The periodic cells are small, which can change what leaves and the damage. Such cells were tested against much larger ones with Ar, on a learned potential. Where either cell lost an atom off its top, both lost as many in about 70%. The counts of broken bonds differed by 28% of their mean. Bonds are judged by distance."], "members": [{"member": "25 eV", "note": "In r²SCAN: The Xe is reflected, and keeps 1.30 eV (5.2% of its energy). Nothing else leaves within 426 fs. Once relaxed, atoms of the slab that have moved by over 1 Å: 3 F (the deepest began 0.7 Å beneath the host's top), of which 1 took a like atom's place. The furthest move is 2.68 Å. Bonds between its remaining atoms that are broken: 6 Hf–F. New ones: 4 Hf–F and 1 Hf–O (2.17 to 2.43 Å). Its own record lists a doubt.", "r²SCAN": 5.2}, {"member": "50 eV", "note": "In r²SCAN: The Xe is reflected, and keeps 1.79 eV (3.6% of its energy). Nothing else leaves within 550 fs. Once relaxed, atoms of the slab that have moved by over 1 Å: 1 Hf, 1 O and 8 F (the deepest began 1.7 Å beneath the host's top), of which 2 took a like atom's place. The furthest move is 2.92 Å. Bonds between its remaining atoms that are broken: 9 Hf–F and 4 Hf–O. New ones: 6 Hf–F and 1 Hf–O (2.11 to 2.57 Å). Its own record lists a doubt.", "r²SCAN": 3.6}]}, {"quantity": "the projectile's greatest depth beneath the host's highest atom, in Å", "methods_and_checks": ["Each value is from one trajectory of a neutral atom into a slab at rest, by Born–Oppenheimer dynamics in VASP in the functional that is named. It hasn't been checked against measurements."], "members": [{"member": "25 eV", "note": "Its own record lists a doubt.", "r²SCAN": -1.66}, {"member": "50 eV", "note": "Its own record lists a doubt.", "r²SCAN": -1.43}]}, {"quantity": "the greatest kinetic energy of any of the slab's atoms, in eV", "methods_and_checks": ["Each value is from one trajectory of a neutral atom into a slab at rest, by Born–Oppenheimer dynamics in VASP in the functional that is named. It hasn't been checked against measurements."], "members": [{"member": "25 eV", "note": "Its own record lists a doubt.", "r²SCAN": 7.47}, {"member": "50 eV", "note": "Its own record lists a doubt.", "r²SCAN": 18.41}]}, {"quantity": "the potential energy at the step with the greatest force on the projectile, in eV", "methods_and_checks": ["Single points in VASP on structures from one r²SCAN trajectory for each member, counted from the slab at rest and the projectile far away. All the methods share those structures, and what an impact leaves is partly chance, so their agreement doesn't make a jump between members a trend. No such energy has been checked against a measurement."], "members": [{"member": "25 eV", "note": "Its own record lists a doubt.", "r²SCAN": 13.12, "r²SCAN+rVV10": 12.74, "PBEsol": 12.16, "RPBE": 14.04}, {"member": "50 eV", "note": "Its own record lists a doubt.", "r²SCAN": 19.37, "r²SCAN+rVV10": 18.98, "PBEsol": 18.17, "RPBE": 20.36}], "agreement": {"margin": 0.2, "all methods": {"on_each_member's_sign": {"agree": 2, "disagree": 0}, "on_each_pair's_order": {"agree": 1, "disagree": 0}}, "r²SCAN+rVV10 against r²SCAN": {"on_each_member's_sign": {"agree": 2, "disagree": 0}, "on_each_pair's_order": {"agree": 1, "disagree": 0}, "mean_difference": -0.385, "mean_absolute_difference_as_percent_of_the_mean_size": 2.4, "mean_absolute_difference_in_changes_between_members_as_percent_of_their_mean_size": 0.2}, "PBEsol against r²SCAN": {"on_each_member's_sign": {"agree": 2, "disagree": 0}, "on_each_pair's_order": {"agree": 1, "disagree": 0}, "mean_difference": -1.08, "mean_absolute_difference_as_percent_of_the_mean_size": 6.6, "mean_absolute_difference_in_changes_between_members_as_percent_of_their_mean_size": 3.8}, "RPBE against r²SCAN": {"on_each_member's_sign": {"agree": 2, "disagree": 0}, "on_each_pair's_order": {"agree": 1, "disagree": 0}, "mean_difference": 0.955, "mean_absolute_difference_as_percent_of_the_mean_size": 5.9, "mean_absolute_difference_in_changes_between_members_as_percent_of_their_mean_size": 1.1}}}, {"quantity": "the lasting energy of the relaxed slab and of all that left it, in eV", "methods_and_checks": ["Single points in VASP on structures from one r²SCAN trajectory for each member, counted from the slab at rest and the projectile far away. All the methods share those structures, and what an impact leaves is partly chance, so their agreement doesn't make a jump between members a trend. No such energy has been checked against a measurement. The periodic cells are small, which can change what leaves and the damage. Such cells were tested against much larger ones with Ar, on a learned potential. Where either cell lost an atom off its top, both lost as many in about 70%. The counts of broken bonds differed by 28% of their mean. Bonds are judged by distance."], "members": [{"member": "25 eV", "note": "Its own record lists a doubt.", "r²SCAN": 1.32, "r²SCAN+rVV10": 1.28, "PBEsol": 1.24, "RPBE": 1.5}, {"member": "50 eV", "note": "Its own record lists a doubt.", "r²SCAN": 1.34, "r²SCAN+rVV10": 1.59, "PBEsol": 1.22, "RPBE": 0.11}], "agreement": {"margin": 0.3, "all methods": {"on_each_member's_sign": {"agree": 1, "disagree": 0, "too_close_to_tell": 1}, "on_each_pair's_order": {"agree": 0, "disagree": 1}}, "r²SCAN+rVV10 against r²SCAN": {"on_each_member's_sign": {"agree": 2, "disagree": 0}, "on_each_pair's_order": {"agree": 0, "disagree": 0, "too_close_to_tell": 1}, "mean_difference": 0.105, "mean_absolute_difference_as_percent_of_the_mean_size": 10.9, "mean_absolute_difference_in_changes_between_members_as_percent_of_their_mean_size": null}, "PBEsol against r²SCAN": {"on_each_member's_sign": {"agree": 2, "disagree": 0}, "on_each_pair's_order": {"agree": 0, "disagree": 0, "too_close_to_tell": 1}, "mean_difference": -0.1, "mean_absolute_difference_as_percent_of_the_mean_size": 7.5, "mean_absolute_difference_in_changes_between_members_as_percent_of_their_mean_size": null}, "RPBE against r²SCAN": {"on_each_member's_sign": {"agree": 1, "disagree": 0, "too_close_to_tell": 1}, "on_each_pair's_order": {"agree": 0, "disagree": 0, "too_close_to_tell": 1}, "mean_difference": -0.525, "mean_absolute_difference_as_percent_of_the_mean_size": 53.0, "mean_absolute_difference_in_changes_between_members_as_percent_of_their_mean_size": null}}}]}